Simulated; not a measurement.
{"series": "Adsorption of Hf(NMe2)4 on NHx-ended nitrides", "what_changes": "the nitride", "about": "These values are gathered from the members' own records, and the series may have further members that aren't given here. A pair of members is compared in the methods that have both. The methods disagree on it if two put it in opposite orders, each by more than any stated margin, and it's otherwise too close to tell if one is within that margin. Signs are counted likewise. A percentage is null where the mean size is within the margin. Agreement between methods doesn't show that they're right.", "quantities": [{"quantity": "adsorption energy, in eV", "methods_and_checks": ["Plane-wave PAW DFT, with one adsorbate in a periodic slab's cell. A learned potential proposed the poses, r²SCAN+rVV10 relaxed the best, and the other functionals took its lowest structure, which they relaxed again on metals and left as it was elsewhere, so another form may be lower in them. Each value is for the lowest structure found in which the adsorbate stays whole, counted from the clean slab and the free adsorbate, and is negative for binding. A member that reacted in every start, or in effect in its lowest structure, is missing. Reactions weren't searched for and no barrier was calculated, so a member with no remark on a lower product may be only metastable too. Members can also differ in their cell, as each one's coverage shows, and unlike surfaces in their slab's thickness and in how fully they're ended."], "members": [{"member": "AlN(0001), with NH₂ on three in four of the top Al atoms and NH₃ on the rest", "note": "1.0 per nm²; no bond to the surface; its class is unchecked against measurements", "r²SCAN+rVV10": -0.77, "rev-vdW-DF2": -0.64, "RPBE-D3": -0.77, "HSE06-D3": -0.81, "ωB97M-V": -0.86}, {"member": "β-Si₃N₄(0001) with 6.0 NH₂ and 6.0 NH per nm²", "note": "0.7 per nm²; hydrogen-bonded; its class is unchecked against measurements", "r²SCAN+rVV10": -0.92, "rev-vdW-DF2": -0.75, "RPBE-D3": -0.93, "HSE06-D3": -0.95, "ωB97M-V": -0.96}, {"member": "TiN(111), with a full layer of NH in the places of the next N", "note": "0.7 per nm²; no bond to the surface; its class is unchecked against measurements", "r²SCAN+rVV10": -0.87, "rev-vdW-DF2": -0.71, "vdW-DF2": -0.73}, {"member": "GaN(0001), with NH₂ on three in four of the top Ga atoms and NH₃ on the rest", "note": "1.0 per nm²; no bond to the surface; its class is unchecked against measurements", "r²SCAN+rVV10": -0.75, "rev-vdW-DF2": -0.6, "RPBE-D3": -0.71, "HSE06-D3": -0.77, "ωB97M-V": -0.82}, {"member": "θ-TaN(0001), with a full layer of NH in the places of the next N", "note": "1.1 per nm²; no bond to the surface; without the slab its periodic images attract it by 0.09 eV in r²SCAN+rVV10; its class is unchecked against measurements", "r²SCAN+rVV10": -0.97, "rev-vdW-DF2": -0.8, "vdW-DF2": -0.83}], "agreement": {"margin": 0.05, "all methods": {"on_each_member's_sign": {"agree": 5, "disagree": 0}, "on_each_pair's_order": {"agree": 7, "disagree": 0, "too_close_to_tell": 3}}, "rev-vdW-DF2 against r²SCAN+rVV10": {"on_each_member's_sign": {"agree": 5, "disagree": 0}, "on_each_pair's_order": {"agree": 7, "disagree": 0, "too_close_to_tell": 3}, "mean_difference": 0.156, "mean_absolute_difference_as_percent_of_the_mean_size": 18.2, "mean_absolute_difference_in_changes_between_members_as_percent_of_their_mean_size": 16.9}, "RPBE-D3 against r²SCAN+rVV10": {"on_each_member's_sign": {"agree": 3, "disagree": 0}, "on_each_pair's_order": {"agree": 2, "disagree": 0, "too_close_to_tell": 1}, "mean_difference": 0.01, "mean_absolute_difference_as_percent_of_the_mean_size": 2.0, "mean_absolute_difference_in_changes_between_members_as_percent_of_their_mean_size": 29.4}, "HSE06-D3 against r²SCAN+rVV10": {"on_each_member's_sign": {"agree": 3, "disagree": 0}, "on_each_pair's_order": {"agree": 2, "disagree": 0, "too_close_to_tell": 1}, "mean_difference": -0.03, "mean_absolute_difference_as_percent_of_the_mean_size": 3.7, "mean_absolute_difference_in_changes_between_members_as_percent_of_their_mean_size": 11.8}, "ωB97M-V against r²SCAN+rVV10": {"on_each_member's_sign": {"agree": 3, "disagree": 0}, "on_each_pair's_order": {"agree": 2, "disagree": 0, "too_close_to_tell": 1}, "mean_difference": -0.0667, "mean_absolute_difference_as_percent_of_the_mean_size": 8.2, "mean_absolute_difference_in_changes_between_members_as_percent_of_their_mean_size": 29.4}, "vdW-DF2 against r²SCAN+rVV10": {"on_each_member's_sign": {"agree": 2, "disagree": 0}, "on_each_pair's_order": {"agree": 1, "disagree": 0}, "mean_difference": 0.14, "mean_absolute_difference_as_percent_of_the_mean_size": 15.2, "mean_absolute_difference_in_changes_between_members_as_percent_of_their_mean_size": 0.0}}}]}